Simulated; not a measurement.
{"formula": "YCu4In8", "space_group": "I4/mmm", "property": "orbital make-up of the electronic states", "method": {"name": "r²SCAN, with Löwdin's projections of the states", "program": "our DFT code", "known_error": "In our tests on 61 crystals, our DFT code and VASP agreed within 0.05 eV on a centre and 1 point on a share nine times in ten, but another choice of orbitals often changes a share by 10 to 60% of itself, and typically moves a centre by 0.1 eV, or by 0.3 for an early metal's d and 0.7 for a metal's p."}, "notes": ["Our DFT code projects the states on free atoms' orbitals, made orthogonal by Löwdin's method, and our own script averages over energy, so counts and shares are approximate.", "A shell's centre is the mean energy of the middle 80% of its filled states, over all its element's atoms, and its marks are the means around their 10% and 90% points. Its count includes its share of the bonds, so a formally empty shell has one too.", "Energies are from the Fermi level, and states are counted down to −12 eV, or −17 for Y 4d, In 5s and In 5p. A shell may have gaps between its marks, so its centre is a mean and needn't be a level. Weight in a distant band can pull a mark far out, and the centre too.", "Densities of states are of both spins, and are converged to about 5%, except beside narrow peaks and in dips. Those at the Fermi level are averaged over about 0.1 eV, so beside a steep edge they take in its tail.", "The rest of the states lies in shells that aren't named, such as most elements' outer s, or in no orbital, as between the atoms. Most metals' empty p shells aren't projected on, so their neighbours' counts and shares take in part of that weight.", "The d shell of Y is wide enough to take in part of the neighbours' states, so its weight in the filled states and at the Fermi level can be too high.", "These states are calculated without spin–orbit coupling, which would split In 5p."], "values": {"filled_shells": {"Y 4d": {"electrons_per_atom": 2.3, "centre_eV": -2.41, "lower_mark_eV": -6.5, "upper_mark_eV": -0.4}, "Cu 3d": {"electrons_per_atom": 9.7, "centre_eV": -3.56, "lower_mark_eV": -4.4, "upper_mark_eV": -2.7}, "In 5s": {"electrons_per_atom": 1.1, "centre_eV": -6.05, "lower_mark_eV": -9.7, "upper_mark_eV": -1.3}, "In 5p": {"electrons_per_atom": 2.2, "centre_eV": -4.01, "lower_mark_eV": -8.3, "upper_mark_eV": -1.0}}, "states_at_the_fermi_level_per_eV_per_atom": 0.33, "mean_states_per_eV_per_atom_in_ranges_from_the_fermi_level": {"−1.5 to 0 eV": 0.3, "−0.3 to 0 eV": 0.31, "0 to 0.3 eV": 0.31, "0 to 1.5 eV": 0.44}, "shares_at_the_fermi_level_percent": {"In 5p": 42, "In 5s": 24, "Y 4d": 15, "Cu 3d": 8, "the rest": 10}, "states_at_the_fermi_level_per_eV_per_atom_of_its_element": {"Y 4d": 0.66, "Cu 3d": 0.09, "In 5s": 0.13, "In 5p": 0.22}}, "structure": {"cell": {"a": 9.55, "c": 5.66}, "sites": [["Y", "2a", 0, 0, 0], ["Cu", "8f", 0.25, 0.25, 0.25], ["In", "8i", 0.3365, 0, 0], ["In", "8j", 0.2819, 0.5, 0]], "relaxed_in": "r²SCAN", "starting_structure": "a guess, made by putting other elements into another crystal's structure, and relaxing or resizing it with learned potentials"}, "ground_state": {"method": "r²SCAN", "program": "our DFT code", "energy_above_hull_meV_per_atom": 121, "magnetic_order": "none"}, "notes_on_the_results": {"notes": ["Within 1.5 eV of the Fermi level the density of states, per eV and atom and averaged over about 0.1 eV, is highest (0.59) at the upper end of that range. Within 1.5 eV of the Fermi level it is lowest (0.24) at −1.05 eV."]}, "run_times": {"this_property": ["Our DFT code, r²SCAN single point with density of states (13 atoms, 7×7×7 k-mesh, 14×14×14 k-mesh for the density of states): 71 s on 16 vCPUs (Intel Xeon)."]}}